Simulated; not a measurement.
{"what": "One Cl atom of 5 eV hits a monolayer of WS₂, along the normal, as an ion from a plasma would", "aimed_at": "point 1 of an evenly scattered sequence", "series": "Other records change one of the energy, the projectile, the angle, the aim and the surface.", "method": "Born–Oppenheimer dynamics on r²SCAN forces from plane-wave PAW DFT in VASP, at a cutoff of 400 eV, with the PAW files S_GW, W_sv_GW and Cl_h, the Γ point, Gaussian smearing of 0.08 eV and no dipole correction. Our script moved the atoms by velocity Verlet, with a varying time step. The slab was relaxed in r²SCAN, to forces of 0.01 eV/Å, and starts at rest, with no thermal or zero-point motion. The Cl arrives as a neutral atom with 5 eV far from the surface, and stands for an ion that has been neutralised on its way in. It starts spin-polarised, and the total spin is free to change. Atoms over 7.1 Å to the side of the first contact have a weak friction, which takes up what would have spread sideways, unless the projectile has touched them or they're off their sites. Spin-polarised states are tried as atoms come loose. They're also tried every 70 steps while a bond is broken. From 70 fs on, up to 32 more trials come every four steps while a recoil of B, C, N, O, S, Se, Mo or W that has been torn from its bonds has no moment, or has come back with a high spin (when a lower one is tried), and up to 20 of them every ten steps while a bond is broken and there's no spin. A torn recoil counts as loose. If a trial's state is lower, and the atom or group that gains the moment is loose, that gets the difference back as motion, having been pulled back by too high a state. Otherwise the difference is lost. Whatever comes clear of the slab is taken out of the cell, and its energy is corrected for the rest of its way by calculating it and the slab apart. The run ends 60 fs after the last atom had 1 eV or was on its way out, or at a limit of time or steps. It goes on for up to 510 fs after the hardest collision while a halogen, or a projectile heavier than He, is driven in and most of the energy is potential, since it may then rebound. If a bond has changed, or the slab has gained or lost an atom, it's then relaxed with its back held, which is a sudden quench.", "surface": "The sheet has the bulk crystal's lattice, and hangs free. For this impact it was repeated sideways, to 2.25 times the area. The cell is W₃₆S₇₂, over 313 Å², and 3.1 Å thick.", "known_errors": "This is one trajectory, and no yield or mean. The first collision changes smoothly with the aim and the energy, but what leaves and what damage stays can change wholly with a shift of a few tenths of an Å, as a real surface's vibrations would bring. The surface is undamaged, where one under a plasma is soon disordered. The electrons stay in their ground state, so an ion's neutralisation energy and any heating of the electrons are left out. The usual cells' sizes and frictions were tested with the learned potential NEP89 and a ZBL repulsion, on 780 impacts of Ar at 25 to 75 eV on 13 surfaces, against cells of about 800 to 1,500 atoms, which for the amorphous ones were wider but no deeper. The projectile's fate was the same in 97%, and the energy that it kept differed by a mean 0.4% of the impact's. Where either cell lost an atom off its top, both lost as many in about 70%. The counts of broken bonds differed by 28% of their mean. The sheet has no substrate, which would stiffen it, and could catch or send back what passes through. This sort of impact hasn't been checked against measurements.", "depths": "Depths count down from the host's top, which is the highest atom of its own elements in the slab at rest, outside any loose molecule, and are negative above that. Bonds are judged by distance.", "first_atoms_near_the_line_of_flight_in_r²SCAN": [{"atom": "S", "depth_Å": 0.0, "off_the_line_by_Å": 0.49, "bonded_to": "3 W", "its_shortest_bond_Å": 2.41, "Bader_charge_e": -0.7}, {"atom": "W", "depth_Å": 1.56, "off_the_line_by_Å": 1.42, "bonded_to": "6 S", "its_shortest_bond_Å": 2.41, "Bader_charge_e": 1.41}, {"atom": "W", "depth_Å": 1.56, "off_the_line_by_Å": 1.91, "bonded_to": "6 S", "its_shortest_bond_Å": 2.41, "Bader_charge_e": 1.41}, {"atom": "S", "depth_Å": 3.13, "off_the_line_by_Å": 0.49, "bonded_to": "3 W", "its_shortest_bond_Å": 2.41, "Bader_charge_e": -0.7}], "outcome_in_r²SCAN": "The Cl is reflected, and keeps 1.33 eV (26.7% of its energy). Nothing else leaves within 420 fs. No bond is left broken or new.", "the_trajectory_in_r²SCAN": {"fs": 420, "steps": 132, "the_projectile's_greatest_depth_Å": -1.33, "its_closest_approaches_Å": {"S": 1.72, "W": 3.19}, "what_came_clear": [{"what": "Cl", "through": "the top", "clear_after_fs": 147, "kinetic_energy_far_away_eV": 1.33, "degrees_from_the_normal": 14, "turned_by_degrees": 166, "cost_of_the_rest_of_its_way_when_taken_out_eV": 0.28}], "greatest_kinetic_energy_of_one_of_the_slab's_atoms_eV": {"S": {"in_the_trajectory": 2.16, "from_a_head-on_collision_of_two_free_atoms": 4.99}, "W": {"in_the_trajectory": 0.65, "from_a_head-on_collision_of_two_free_atoms": 2.71}}, "where_the_energy_is_at_the_end_eV": {"the_motion_of_all_that_left": 1.33, "the_motion_of_all_that_stayed": 2.18, "potential_energy": 1.26, "taken_up_by_friction": 0.29, "lost_by_the_total's_error": -0.06}, "some_steps": {"columns": ["fs", "the projectile's depth, Å", "its kinetic energy, eV", "its nearest atom, Å", "the slab's kinetic energy, eV", "the potential energy, eV"], "rows": [[1.3, -3.68, 5.3, "S 3.71", 0.0, -0.3], [13.0, -3.05, 5.47, "S 3.09", 0.0, -0.47], [24.4, -2.42, 5.66, "S 2.47", 0.0, -0.66], [36.1, -1.79, 4.39, "S 1.89", 0.1, 0.51], [44.6, -1.46, 1.35, "S 1.72", 1.26, 2.41], [70.2, -1.41, 0.31, "S 2.21", 1.87, 2.82], [95.9, -1.97, 1.84, "S 2.13", 1.79, 1.37], [115.0, -2.59, 1.96, "S 2.62", 0.94, 2.1], [135.1, -3.2, 1.68, "S 3.46", 1.17, 2.17], [177.0, null, null, null, 1.82, 1.86], [387.5, null, null, null, 1.37, 2.17]]}}, "the_hardest_collision": {"about": "The step with the greatest force on the projectile, before anything had left. Its potential energy counts from the slab at rest and the projectile far away, and is a single point in each method on r²SCAN's structures.", "fs": 44.6, "depth_Å": -1.46, "nearest_atom": "S", "distance_Å": 1.72, "r²SCAN_force_eV_per_Å": 12.5, "the_projectile's_kinetic_energy_eV": 1.35, "potential_energy_eV": {"r²SCAN": 2.41, "r²SCAN+rVV10": 2.24, "PBEsol": 1.82, "RPBE": 2.86}, "the_methods'_spread": "1.04 eV, which is 21% of the impact's energy"}, "tests": [{"test": "The whole impact again in PBEsol, on the slab relaxed in that at the same lattice", "outcome": "The Cl is reflected, and keeps 0.77 eV (15.5% of its energy). Nothing else leaves within 492 fs. No bond is left broken or new.", "the_projectile's_greatest_depth_Å": -1.31, "the_fastest_recoil_eV": 2.6}, {"test": "The whole impact again in RPBE, on the slab relaxed in that at the same lattice", "outcome": "The Cl is reflected, and keeps 1.33 eV (26.7% of its energy). Nothing else leaves within 496 fs. No bond is left broken or new.", "the_projectile's_greatest_depth_Å": -1.34, "the_fastest_recoil_eV": 2.07}], "starting_structure": {"about": "36 atoms at and beneath the first contact, relaxed in r²SCAN. All places are in Cartesian Å, with x and y from the aim, and z from the host's top. The line of flight crosses x = y = 0 at z = 2.00.", "cell": [[-9.512, 16.475, 0.0], [-9.512, -16.475, 0.0], [0.0, 0.0, 17.1]], "r²SCAN_gap_on_these_k-points_eV": 2.03, "atoms": ["S -0.49 -0.01 0.00", "S 2.68 -0.01 0.00", "S 1.10 2.73 0.00", "S 1.10 -2.76 0.00", "S -2.08 2.73 0.00", "S -2.08 -2.76 0.00", "S -3.66 -0.01 0.00", "S 4.27 2.73 0.00", "S 4.27 -2.76 0.00", "S -0.49 5.48 0.00", "S -0.49 -5.50 0.00", "S 5.85 -0.01 0.00", "S -5.25 2.73 0.00", "S -5.25 -2.76 0.00", "S 2.68 5.48 0.00", "W 1.09 0.90 -1.56", "W -0.49 -1.84 -1.56", "W -2.08 0.90 -1.56", "W 2.68 -1.84 -1.56", "W -0.49 3.65 -1.56", "W -3.66 -1.84 -1.56", "W 4.27 0.90 -1.56", "W 2.68 3.65 -1.56", "W 1.09 -4.59 -1.56", "W -2.08 -4.59 -1.56", "W -3.66 3.65 -1.56", "W -5.25 0.90 -1.56", "S -0.49 -0.01 -3.13", "S 2.68 -0.01 -3.13", "S 1.09 2.73 -3.13", "S 1.09 -2.76 -3.13", "S -2.08 2.73 -3.13", "S -2.08 -2.76 -3.13", "S -3.66 -0.01 -3.13", "S 4.27 2.73 -3.13", "S 4.27 -2.76 -3.13"]}, "run_times": ["r²SCAN relaxation in VASP (108 atoms): 1,420 s on 32 vCPUs (Intel Xeon).", "single points of a free atom or molecule in VASP, in several spin states (r²SCAN) (1 atoms): 28 s on 16 vCPUs (AMD EPYC).", "a leg of a r²SCAN trajectory in VASP, 6 runs (109 atoms): 3,543 to 7,891 s each on 32 vCPUs (AMD EPYC, Intel Xeon).", "single points in VASP (r²SCAN, r²SCAN+rVV10, PBEsol, RPBE), 2 runs (108 to 109 atoms): 535 to 1,415 s each on 32 vCPUs (AMD EPYC, Intel Xeon).", "single points of a free atom or molecule in VASP, in several spin states (r²SCAN, r²SCAN+rVV10, PBEsol, RPBE) (1 atoms): 68 s on 16 vCPUs (AMD EPYC).", "r²SCAN single point in VASP, with Bader's charges by critic2 (108 atoms): 315 s on 32 vCPUs (AMD EPYC).", "PBEsol relaxation in VASP (108 atoms): 634 s on 32 vCPUs (AMD EPYC).", "single points of a free atom or molecule in VASP, in several spin states (PBEsol) (1 atoms): 25 s on 16 vCPUs (AMD EPYC).", "a leg of a PBEsol trajectory in VASP, 2 runs (109 atoms): 7,107 to 7,416 s each on 32 vCPUs (AMD EPYC).", "RPBE relaxation in VASP (108 atoms): 629 s on 32 vCPUs (AMD EPYC).", "single points of a free atom or molecule in VASP, in several spin states (RPBE) (1 atoms): 13 s on 16 vCPUs (AMD EPYC).", "a leg of a RPBE trajectory in VASP, 3 runs (109 atoms): 2,582 to 7,454 s each on 32 vCPUs (AMD EPYC)."]}